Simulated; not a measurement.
{"formula": "Pd8P", "space_group": "I4/mmm", "property": "electric field gradients and quadrupole couplings", "method": {"name": "r²SCAN", "program": "dft", "known_error": "In our tests on 74 crystals, 83 quadrupole couplings of various elements lay typically 10% from the measured ones, and within 25% four times in five, though small ones can be far off."}, "notes": ["The gradients are for atoms at rest. Vzz is the tensor's principal value of largest size. A site's number counts its element's sites in the structure's order."], "caution": "Some of these results are doubtful; see the notes after them.", "values": {"sites": {"Pd1": {"Vzz_1e21_V_per_m2": null}, "Pd2": {"Vzz_1e21_V_per_m2": null}, "P": {"Vzz_1e21_V_per_m2": 1.21, "asymmetry": 0.0, "Vzz_axis": "along c"}}}, "structure": {"cell": {"a": 8.086, "c": 4.028}, "sites": [["Pd", "8h", 0.3356, 0.3356, 0], ["Pd", "8i", 0.3255, 0, 0], ["P", "2a", 0, 0, 0]], "relaxed_in": "r²SCAN", "starting_structure": "a guess, made by putting other elements into a known structure and scaling its cell"}, "ground_state": {"method": "r²SCAN", "program": "dft", "energy_above_hull_meV_per_atom": 179, "magnetic_order": "none"}, "notes_on_the_results": {"notes": ["In 10²¹ V/m², Vzz comes out as −2.59 (asymmetry 0.34) at Pd1 and +3.3 (asymmetry 0.40) at Pd2. That isn't given as a value, since it's what is left of large parts that cancel, on which our codes have disagreed.", "By Löwdin's projections, P's p orbital along the axis of Vzz holds 1.09 electrons, and the two across it 1.11 each on average. These counts move charge from anions to cations, so they compare only between sites with like neighbours, and to about 0.03 electron. In our tests an imbalance of under 0.2 electron followed the gradient poorly."]}, "run_times": {"this_property": ["r²SCAN single point with electric field gradients (9 atoms, 3,000 k-points): 19 s on 16 vCPUs (AMD EPYC).", "r²SCAN single point with electric field gradients (9 atoms, 1,536 k-points): 45 s on 4 vCPUs (Intel Xeon).", "r²SCAN single point (9 atoms, 648 k-points): 29 s on 4 vCPUs (Intel Xeon).", "Together these used 10 vCPU-minutes."]}}